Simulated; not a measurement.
{"material": "I-42m Cu₂CdSiTe₄(110) on R3m GeTe(11-20)", "family": "junctions of semiconductors and insulators", "design": {"substrate": "GeTe", "film": "Cu2CdSiTe4", "fit": 1}, "method": "One abrupt interface between two stoichiometric slabs in vacuum, at 0 K, with the film strained to the substrate. Indices are on the axes of each space group's standard setting. Each crystal was relaxed beforehand in r²SCAN+rVV10 in VASP. The learned potential PET-MAD ranked its faces and endings, and with D3 chose the arrangement, and but for magnetic metals and some other magnets set the film's thinning and inner displacements and each slab's far face, which DFT holds as they are. r²SCAN+rVV10 in our DFT code (PAW, 480 eV, dipole correction) relaxed up to 6 Å on each side of the interface, and the same atoms of each slab alone, for up to three pairs of endings. The values are those of the pair with the highest work of separation less the cost of its two cuts, which is the potential's less what the bare slabs gain in DFT. Band edges are those of the unstrained bulk crystals in HSE06, plus any spin–orbit shift, lined up by the atoms' potentials in each slab's middle, and followed to the interface along any field there. The spin–orbit shifts of GeTe are HSE06's own, on that build. They're how far the whole zone's edges move, against the mean potential, when the coupling is turned on. The spin–orbit shifts of Cu₂CdSiTe₄ are from r²SCAN in VASP.", "check_against_measurements": {"summary": "The valence offsets were compared with published measurements on 103 pairs, whatever face was measured, and the conduction offsets on 40, many of them derived from measured gaps. They were 0.91 and 0.93 eV off (root mean square). Half of the valence offsets were within 0.38 eV, but 19 missed by over 1 eV, and the worst by 3.9 eV. Sorted afterwards, those with a face that is said to be made neutral by a partly filled plane, or with a warning of a field, did no better than predicting no change, and those with a gap of over 6 eV were about 1.2 eV off. The work and the dipole are unchecked. About a fifth of the library was added after this comparison: most of its magnets, ordered alloys and semimetals, every crystal of over 24 atoms, and those with Pr, Nd or a noble gas.", "properties": {"valence offset": {"bar": "missed, with a mean error in a change of 0.92 eV, against a bar of 0.35 and 1.76 for predicting no change", "least_change_taken_as_resolved": "0.95 eV"}, "conduction offset": {"bar": "missed, with a mean error in a change of 0.70 eV, against a bar of 0.35 and 1.42 for predicting no change", "least_change_taken_as_resolved": "0.95 eV"}}}, "known_limit": "Our DFT code often warns that a k-mesh, which is shifted off Γ, lacks the crystal's symmetry. For 107 bulk crystals with that warning, the HSE06 gaps were within 0.1 eV of VASP's. Its effect on the slabs is untested.", "warnings": ["Nothing tests how far the two crystals would react in time, or whether this interface could be grown. Other faces, endings or oxygen contents can give very different values."], "caution": "Some of these results are doubtful; see the notes after them.", "substrate": {"formula": "GeTe", "space_group": "R3m", "lattice_lengths_A": [4.177, 4.177, 10.751], "face": "(11-20)", "cells_in_the_ending": 1, "outer_planes_before_relaxing": "GeTe, GeTe at 2.1 Å", "on_the_relaxed_bare_face": "each element's outermost atom lies at a depth of 0.0 Å for Te and 0.3 Å for Ge", "hse06_gap_eV": 0.6, "r2scan_rvv10_gap_without_spin_orbit_coupling_eV": 0.55, "spin_orbit_coupling_included": true, "bare_ionisation_energy_eV": 4.64, "bare_electron_affinity_eV": 4.03}, "film": {"formula": "Cu2CdSiTe4", "space_group": "I-42m", "lattice_lengths_A": [6.119, 6.119, 11.788], "face": "(110)", "cells_in_the_ending": 1, "outer_planes_before_relaxing": "CuTe, CdSiTe₂ at 2.2 Å (the cut goes through a plane of Cu₂Te₂, and leaves it partly filled, with CuTe)", "on_the_relaxed_bare_face": "each element's outermost atom lies at a depth of 0.0 Å for Te, 0.9 Å for Cu, 2.1 Å for Si and 2.7 Å for Cd", "note": "The lattice lengths are the unstrained crystal's, and the bare levels the strained film's.", "hse06_gap_eV": 1.14, "r2scan_rvv10_gap_without_spin_orbit_coupling_eV": 0.75, "spin_orbit_coupling_included": true, "bare_ionisation_energy_eV": 5.28, "bare_electron_affinity_eV": 4.14}, "fit": "1 cell of Cu₂CdSiTe₄(110) on 2 of GeTe(11-20), with [1-1-1] along [1-100], in 51.9 Å² and 92 atoms; the film is strained by +3.4% and −1.7% in the plane and −0.9% along its normal", "values": {"valence_offset_eV": -0.68, "conduction_offset_eV": -0.14, "work_of_separation_J_per_m2": 0.5, "shortest_distance_across_A": 2.51, "interface_dipole_eV": -0.03, "alignment": "between types I and II, as the two conduction edges are nearly level"}, "standard_errors": {}, "definitions": {"valence_offset_eV": "The film's valence edge less the substrate's.", "conduction_offset_eV": "The film's conduction edge less the substrate's.", "work_of_separation_J_per_m2": "The energy to part the interface into two relaxed slabs, with the film still strained.", "shortest_distance_across_A": "The shortest distance between an atom of the substrate and one of the film.", "interface_dipole_eV": "How far joining raises the film's levels against the substrate's, from where a common vacuum level puts them."}, "search": ["the learned potential PET-MAD, with D3's dispersion, relaxed 32 placings, and has a work of separation of 0.54 J/m² for this one", "GeTe ends, before relaxing and in one cell of its face, in GeTe, GeTe at 2.1 Å", "Cu₂CdSiTe₄ ends, before relaxing and in one cell of its face, in CuTe, CdSiTe₂ at 2.2 Å (the cut goes through a plane of Cu₂Te₂, and leaves it partly filled, with CuTe)"], "other_endings": [], "bonding": "shortest distance across 2.51 Å (Cu–Ge, the film's atom first); contacts within 1.17 times their covalent radii and 0.7 Å of both atoms' shortest: Cu–Ge 1.9 per nm² at 2.51 Å, Cu–Te 1.9 per nm² at 2.56 Å", "structure": {"cell_A": [[-4.039, 6.002, 0.0], [-4.6, -6.002, 0.0], [0.0, 0.0, 64.0]], "symbols": "Ge Te Ge Te Ge Te Ge Te Ge Te Ge Te Ge Te Ge Te Ge Te Ge Te Ge Te Ge Te Ge Te Ge Te Ge Te Ge Te Ge Te Ge Te Ge Te Ge Te Ge Te Ge Te Cu Te Cd Si Te Te Te Cu Cu Te Cd Si Te Te Te Cu Cu Te Cd Si Te Te Te Cu Cu Te Cd Si Te Te Te Cu Cu Te Cd Si Te Te Te Cu Cu Te Cd Si Te Te Te Cu", "substrate_atoms": 44, "positions_from_the_learned_potential_A": [[-4.62, 0.07, 7.94], [-4.82, -3.24, 7.67], [-2.24, 2.94, 9.55], [-6.84, -0.22, 9.74], [-4.41, 0.08, 12.01], [-4.78, -3.21, 11.93], [-2.04, 2.99, 14.0], [-6.79, -0.21, 14.0], [-4.34, -0.01, 16.09], [-4.77, -3.21, 16.09], [-2.04, 2.99, 18.17], [-6.79, -0.21, 18.17], [-4.34, -0.01, 20.26], [-4.77, -3.21, 20.26], [-2.04, 2.99, 22.35], [-6.79, -0.21, 22.35], [-4.44, 0.06, 24.36], [-4.78, -3.21, 24.41], [-2.28, 3.01, 26.68], [-6.82, -0.19, 26.59], [-4.57, 0.15, 28.61], [-4.77, -3.24, 28.51], [-0.3, 0.07, 7.94], [-4.53, 2.76, 7.67], [-2.52, -3.07, 9.55], [-2.52, -0.22, 9.74], [-0.09, 0.08, 12.01], [-4.5, 2.79, 11.93], [-2.32, -3.01, 14.0], [-2.47, -0.21, 14.0], [-0.02, -0.01, 16.09], [-4.49, 2.79, 16.09], [-2.32, -3.01, 18.17], [-2.47, -0.21, 18.17], [-0.02, -0.01, 20.26], [-4.49, 2.79, 20.26], [-2.32, -3.01, 22.35], [-2.47, -0.21, 22.35], [-0.05, 0.05, 24.42], [-4.48, 2.8, 24.4], [-2.46, -3.08, 26.69], [-2.52, -0.23, 26.74], [-0.3, 0.05, 28.56], [-4.55, 2.82, 28.64], [-4.0, 4.88, 55.47], [-6.9, 0.35, 56.33], [-2.42, 2.09, 53.6], [-7.08, 1.64, 54.25], [-4.97, 3.16, 54.04], [-4.8, -2.53, 54.41], [-7.1, 0.1, 52.18], [-5.04, -1.45, 52.1], [-4.66, 4.72, 51.99], [-2.82, 0.01, 51.79], [-6.98, 1.67, 49.84], [-2.69, 1.66, 49.85], [-5.28, -2.74, 49.85], [-4.64, 3.29, 49.85], [-2.78, 0.05, 47.87], [-4.67, 4.67, 47.69], [-4.96, -1.33, 47.71], [-7.1, 0.05, 47.53], [-2.66, 1.67, 45.55], [-7.01, 1.66, 45.56], [-4.99, 3.26, 45.56], [-4.92, -2.71, 45.56], [-7.1, 0.05, 43.58], [-4.95, -1.33, 43.4], [-4.68, 4.67, 43.42], [-2.78, 0.05, 43.24], [-6.98, 1.67, 41.27], [-2.69, 1.66, 41.27], [-5.28, -2.74, 41.27], [-4.64, 3.29, 41.27], [-2.78, 0.05, 39.29], [-4.67, 4.67, 39.11], [-4.96, -1.33, 39.13], [-7.1, 0.05, 38.95], [-2.66, 1.67, 36.98], [-7.01, 1.66, 36.98], [-4.99, 3.26, 36.98], [-4.92, -2.71, 36.98], [-7.13, 0.05, 35.0], [-4.94, -1.31, 34.81], [-4.72, 4.54, 34.74], [-2.76, 0.07, 34.68], [-6.84, 2.18, 33.23], [-2.7, 1.66, 32.68], [-5.29, -2.66, 32.63], [-4.5, 3.41, 32.45], [-2.48, -0.03, 30.8], [-4.52, -1.55, 30.42]], "relaxed_positions_A": [[-4.62, 0.07, 7.94], [-4.82, -3.24, 7.67], [-2.24, 2.94, 9.55], [-6.84, -0.22, 9.74], [-4.41, 0.08, 12.01], [-4.78, -3.21, 11.93], [-2.04, 2.99, 14.0], [-6.79, -0.21, 14.0], [-4.34, -0.01, 16.09], [-4.77, -3.21, 16.09], [-2.04, 2.99, 18.17], [-6.79, -0.21, 18.17], [-4.34, -0.01, 20.26], [-4.77, -3.21, 20.26], [-2.04, 2.99, 22.35], [-6.79, -0.21, 22.35], [-4.42, 0.07, 24.31], [-4.78, -3.2, 24.4], [-2.29, 2.98, 26.67], [-6.86, -0.19, 26.53], [-4.58, 0.15, 28.51], [-4.76, -3.24, 28.48], [-0.3, 0.07, 7.94], [-4.53, 2.76, 7.67], [-2.52, -3.07, 9.55], [-2.52, -0.22, 9.74], [-0.09, 0.08, 12.01], [-4.5, 2.79, 11.93], [-2.32, -3.01, 14.0], [-2.47, -0.21, 14.0], [-0.02, -0.01, 16.09], [-4.49, 2.79, 16.09], [-2.32, -3.01, 18.17], [-2.47, -0.21, 18.17], [-0.02, -0.01, 20.26], [-4.49, 2.79, 20.26], [-2.32, -3.01, 22.35], [-2.47, -0.21, 22.35], [-0.07, 0.07, 24.35], [-4.47, 2.8, 24.38], [-2.46, -3.09, 26.66], [-2.53, -0.2, 26.65], [-0.3, 0.02, 28.41], [-4.54, 2.84, 28.59], [-3.99, 4.88, 55.44], [-6.88, 0.35, 56.31], [-2.4, 2.09, 53.57], [-7.07, 1.64, 54.22], [-4.95, 3.16, 54.01], [-4.78, -2.54, 54.38], [-7.09, 0.1, 52.15], [-5.03, -1.45, 52.07], [-4.64, 4.71, 51.96], [-2.81, 0.01, 51.76], [-6.96, 1.67, 49.82], [-2.68, 1.66, 49.82], [-5.26, -2.74, 49.82], [-4.62, 3.29, 49.82], [-2.77, 0.05, 47.84], [-4.66, 4.67, 47.66], [-4.94, -1.33, 47.69], [-7.09, 0.05, 47.5], [-2.64, 1.67, 45.53], [-7.0, 1.66, 45.53], [-4.98, 3.26, 45.53], [-4.9, -2.71, 45.53], [-7.08, 0.05, 43.55], [-4.94, -1.33, 43.38], [-4.66, 4.67, 43.4], [-2.77, 0.05, 43.21], [-6.96, 1.67, 41.24], [-2.68, 1.66, 41.24], [-5.26, -2.74, 41.24], [-4.62, 3.29, 41.24], [-2.77, 0.05, 39.26], [-4.66, 4.67, 39.09], [-4.94, -1.33, 39.11], [-7.09, 0.05, 38.93], [-2.64, 1.67, 36.95], [-7.0, 1.66, 36.95], [-4.98, 3.26, 36.95], [-4.9, -2.71, 36.95], [-7.12, 0.02, 35.0], [-4.94, -1.36, 34.76], [-4.72, 4.54, 34.73], [-2.77, 0.05, 34.67], [-6.9, 2.12, 33.16], [-2.72, 1.62, 32.68], [-5.3, -2.68, 32.58], [-4.55, 3.37, 32.47], [-2.47, -0.06, 30.82], [-4.51, -1.54, 30.37]], "largest_force_eV_per_A": 0.025}, "notes_on_the_results": {"warnings": ["Cu₂CdSiTe₄'s bare levels, and so the dipole, are those of its partly filled plane, and may be far from a real surface's. So may the line-up, where the crystals hardly bond.", "The comparison with measurements had no search of the whole zone, and took every spin–orbit shift from r²SCAN, so it doesn't test how the edges of GeTe are found here."]}, "run_times": ["structure search with the learned potential PET-MAD and D3 (92 atoms): 129 s on 16 vCPUs (AMD EPYC).", "r²SCAN+rVV10 potentials and edges of a bulk crystal in our DFT code, 2 runs (2 to 8 atoms): 8 to 11 s each on 16 vCPUs (AMD EPYC).", "HSE06 band edges of a bulk crystal in our DFT code, 2 runs (2 to 8 atoms): 11 to 15 s each on 16 vCPUs (AMD EPYC).", "r²SCAN+rVV10 relaxation of a slab in our DFT code, 3 runs (44 to 92 atoms): 52 to 188 s each on 16 vCPUs (Intel Xeon).", "r²SCAN+rVV10 single point of a slab in our DFT code, 3 runs (44 to 92 atoms): 44 to 199 s each on 16 vCPUs (AMD EPYC, Intel Xeon).", "HSE06 band edges of GeTe, at listed points and over the zone, in our DFT code (2 atoms): 11 s on 16 vCPUs (AMD EPYC).", "HSE06 band edges of GeTe over the zone, without and with spin–orbit coupling, each started from r²SCAN, in our DFT code (2 atoms): 110 s on 16 vCPUs (Intel Xeon).", "HSE06 band edges of Cu₂CdSiTe₄, at listed points and over the zone, in our DFT code (8 atoms): 31 s on 16 vCPUs (Intel Xeon)."]}